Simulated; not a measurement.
{"series": "Wet etching by two HF, with 3 further water molecules: Si(NH₂)–NHSiH₃, with NH₂ or NHSiH₃ on the centre", "what_changes": "the number of NHSiH₃ groups on the centre", "about": "These values are gathered from the members' own records, and the series may have further members that aren't given here. A pair of members is compared in the methods that have both. The methods disagree on it if two put it in opposite orders, each by more than any stated margin, and it's otherwise too close to tell if one is within that margin. Signs are counted likewise. A percentage is null where the mean size is within the margin. Agreement between methods doesn't show that they're right.", "quantities": [{"quantity": "the free-energy barrier at 25 °C, in kJ/mol, as the largest rise from the separate reactants, their complex or an intermediate", "methods_and_checks": ["Each cluster is a free molecule, whose name gives the bond that breaks after a dash, or as atoms 1 and 2 of its SMILES, and one step's rate isn't a film's etch rate. The functionals' values are def2-TZVPD single points by PySCF 2.15.1, in SMD water unless another continuum is named, on B3LYP-D4's structures, which a learned potential proposed, and with B3LYP-D4's vibrations. Any CCSD(T) is Psi4 1.11's DLPNO, with MP2's correction to the basis limit and ωB97M-V's solvation. The separate reactants are the cluster alone, and the etchant with its waters, each at 1 mol/L but for water, which is pure. Every method's barrier is along the path whose top is the lowest found by ωB97M-V, though it may start from a minimum beside that path, and every method's highest free energy is on that same path, which needn't be the lowest by the other methods. These calculations missed their check against measurements. ωB97M-V's barriers are 13 kJ/mol (17%) off on average for molecules in water, and order 49 of 53 clearly different pairs rightly, but its differences are about as far off as the measured ones are large. Against films' etch rates it's 27 kJ/mol (30%) off for Si, Ge and their compounds, and 44 (54%) too low for metals' oxides. It orders only 24 of 35 clear pairs of films rightly, and wrongly makes nitride faster than silica in dilute HF, and Ge slower than Si in H₂O₂.", "The etchant's parts start together, and the cost of bringing them together from a dilute bath is left out."]}, {"quantity": "the path's highest free energy above the separate reactants at 25 °C, in kJ/mol", "methods_and_checks": ["Each cluster is a free molecule, whose name gives the bond that breaks after a dash, or as atoms 1 and 2 of its SMILES, and one step's rate isn't a film's etch rate. The functionals' values are def2-TZVPD single points by PySCF 2.15.1, in SMD water unless another continuum is named, on B3LYP-D4's structures, which a learned potential proposed, and with B3LYP-D4's vibrations. Any CCSD(T) is Psi4 1.11's DLPNO, with MP2's correction to the basis limit and ωB97M-V's solvation. The separate reactants are the cluster alone, and the etchant with its waters, each at 1 mol/L but for water, which is pure. Every method's barrier is along the path whose top is the lowest found by ωB97M-V, though it may start from a minimum beside that path, and every method's highest free energy is on that same path, which needn't be the lowest by the other methods. These calculations missed their check against measurements. ωB97M-V's barriers are 13 kJ/mol (17%) off on average for molecules in water, and order 49 of 53 clearly different pairs rightly, but its differences are about as far off as the measured ones are large. Against films' etch rates it's 27 kJ/mol (30%) off for Si, Ge and their compounds, and 44 (54%) too low for metals' oxides. It orders only 24 of 35 clear pairs of films rightly, and wrongly makes nitride faster than silica in dilute HF, and Ge slower than Si in H₂O₂.", "The etchant's parts start together, and the cost of bringing them together from a dilute bath is left out."], "members": [{"member": "Si(NH₂)₃–NHSiH₃", "PBE0-D3(BJ)": 9.8, "r²SCAN-D4": 5.8, "LC-ωPBE-D3(BJ)": 5.8, "ωB97M-V in C-PCM": 11.4}, {"member": "Si(NHSiH₃)(NH₂)₂–NHSiH₃", "ωB97M-V": 5.5, "PBE0-D3(BJ)": 8.5, "r²SCAN-D4": 3.4, "LC-ωPBE-D3(BJ)": 5.3, "ωB97M-V in C-PCM": 14.1}, {"member": "Si(NHSiH₃)₂(NH₂)–NHSiH₃", "ωB97M-V": 16.3, "PBE0-D3(BJ)": 22.6, "r²SCAN-D4": 11.2, "LC-ωPBE-D3(BJ)": 20.9}]}]}